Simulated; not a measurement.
{"material": "amorphous Si₅₀Al₂₄Sc₁₇Y₉ oxynitride with 29% N", "family": "silicate, aluminate and oxynitride glasses", "design": {"Al": 24, "Mg": 0, "Sr": 0, "La": 0, "Y": 9, "Sc": 17, "Ta": 0, "Ti": 0, "nitrogen": 29}, "nominal_atomic_percent": {"Si": 19.77, "Al": 9.49, "Sc": 6.72, "Y": 3.56, "O": 42.92, "N": 17.53}, "method": "One small cell of this glass, which a learned potential quenched from the melt. r²SCAN in the DFT code relaxed the atoms without spin, in a cell whose volume the potential had set, and HSE06 was run on the result. A gap lies between a cell's highest filled and lowest empty levels at Γ, so tail and defect states count. The formation energy is from the elements' crystals and O₂ and N₂ molecules, with no correction. The quench is many orders of magnitude faster than any real melt's, and the glass has no hydrogen or pores, so a deposited film may be denser or lighter. This composition may crystallise, unmix or lose nitrogen when it is really melted.", "check_against_measurements": "None of these values has been checked against measurements.", "atoms_in_the_cell": {"Al": 7, "N": 14, "O": 35, "Sc": 6, "Si": 16, "Y": 3}, "shows_crystalline_order": false, "formation_energy_ev_per_atom": -2.572, "r2scan_gap_ev": 2.952, "hse06_gap_ev": 4.033, "relaxation": {"converged": true, "steps": 9, "energy_change_ev": -0.194, "largest_force_left_ev_per_angstrom": 0.022}, "structure_from_the_learned_potential": {"cubic_cell_side_angstrom": 10.016, "positions_angstrom": {"Al": [[8.581, 7.378, 2.915], [2.73, 6.14, 7.482], [2.814, 8.765, 2.024], [5.182, 2.618, 2.127], [5.906, 8.527, 1.34], [6.103, 5.946, 2.3], [5.138, 8.55, 7.0]], "N": [[2.691, 6.925, 5.808], [8.071, 5.873, 1.962], [8.61, 3.524, 0.505], [6.46, 7.809, 2.93], [4.254, 9.217, 0.984], [5.371, 7.342, 5.579], [9.421, 4.347, 4.398], [4.458, 5.708, 3.558], [8.131, 6.946, 4.691], [3.755, 2.738, 8.345], [6.819, 5.148, 9.007], [2.018, 4.253, 4.012], [0.632, 9.601, 5.028], [2.196, 1.961, 5.996]], "O": [[7.254, 9.225, 0.517], [0.54, 4.556, 1.945], [1.324, 2.637, 0.135], [1.865, 0.182, 2.71], [6.388, 7.535, 8.14], [8.286, 1.733, 5.37], [9.427, 7.888, 6.899], [8.316, 5.209, 6.704], [5.199, 0.396, 8.655], [3.404, 8.321, 3.658], [4.055, 2.901, 3.439], [9.321, 8.985, 2.703], [5.516, 6.781, 0.67], [8.112, 10.007, 8.113], [5.999, 2.404, 6.939], [1.976, 4.443, 7.234], [4.084, 4.004, 5.798], [6.035, 4.117, 1.529], [1.662, 7.795, 1.077], [9.816, 5.966, 9.881], [0.508, 6.689, 3.541], [3.715, 2.326, 1.012], [6.878, 4.373, 4.719], [9.344, 0.91, 0.251], [9.517, 8.344, 9.551], [6.387, 1.78, 3.171], [1.623, 6.963, 8.528], [4.37, 5.78, 8.216], [9.645, 2.545, 8.127], [7.119, 9.349, 5.279], [3.889, 8.394, 8.246], [4.641, 0.008, 5.981], [2.618, 0.505, 9.353], [9.903, 1.614, 3.143], [6.232, 2.51, 9.606]], "Sc": [[0.731, 7.548, 5.434], [8.429, 6.749, 8.162], [2.716, 0.161, 5.243], [8.842, 9.811, 6.311], [6.2, 1.179, 5.23], [8.208, 2.687, 3.6]], "Si": [[3.675, 4.338, 4.166], [8.192, 5.311, 5.045], [9.69, 2.396, 9.702], [0.304, 0.013, 3.393], [3.957, 9.545, 9.385], [2.83, 2.09, 9.652], [6.686, 7.878, 4.612], [9.214, 5.041, 1.098], [0.806, 7.344, 9.83], [3.936, 7.052, 4.609], [0.677, 5.078, 3.526], [5.332, 1.977, 8.351], [2.991, 3.19, 6.826], [6.95, 3.882, 0.1], [8.493, 9.671, 9.635], [5.635, 6.378, 9.099]], "Y": [[1.891, 2.533, 2.488], [0.213, 3.118, 6.208], [6.004, 4.689, 6.76]]}}, "structure_relaxed_by_dft": {"cubic_cell_side_angstrom": 10.016, "positions_angstrom": {"Al": [[8.554, 7.408, 2.874], [2.693, 6.129, 7.457], [2.828, 8.78, 2.05], [5.178, 2.602, 2.11], [5.901, 8.538, 1.361], [6.093, 5.94, 2.309], [5.13, 8.514, 7.0]], "N": [[2.635, 6.916, 5.776], [8.053, 5.864, 1.948], [8.642, 3.555, 0.419], [6.493, 7.815, 2.937], [4.263, 9.264, 1.005], [5.373, 7.312, 5.575], [9.442, 4.394, 4.457], [4.449, 5.711, 3.549], [8.188, 6.972, 4.67], [3.801, 2.743, 8.333], [6.751, 5.119, 9.009], [2.005, 4.225, 4.04], [0.598, 9.598, 5.064], [2.28, 1.917, 5.995]], "O": [[7.265, 9.227, 0.544], [0.516, 4.516, 1.978], [1.329, 2.652, 0.086], [1.868, 0.195, 2.763], [6.373, 7.511, 8.151], [8.254, 1.727, 5.364], [9.36, 7.885, 6.905], [8.213, 5.295, 6.726], [5.205, 0.401, 8.671], [3.421, 8.339, 3.682], [4.029, 2.912, 3.392], [9.326, 9.013, 2.709], [5.496, 6.797, 0.678], [8.098, 10.011, 8.147], [6.042, 2.392, 6.953], [1.994, 4.393, 7.201], [4.101, 3.99, 5.775], [6.05, 4.088, 1.524], [1.707, 7.818, 1.059], [9.86, 5.978, 9.917], [0.53, 6.69, 3.495], [3.71, 2.326, 0.994], [6.9, 4.383, 4.709], [9.341, 0.94, 0.233], [9.54, 8.365, 9.568], [6.375, 1.802, 3.205], [1.592, 6.98, 8.494], [4.339, 5.801, 8.196], [9.677, 2.478, 8.048], [7.114, 9.334, 5.315], [3.886, 8.411, 8.261], [4.642, 9.986, 5.974], [2.626, 0.525, 9.328], [9.918, 1.654, 3.223], [6.282, 2.463, 9.629]], "Sc": [[0.63, 7.531, 5.382], [8.409, 6.759, 8.172], [2.702, 0.093, 5.27], [8.827, 9.799, 6.359], [6.184, 1.143, 5.237], [8.174, 2.74, 3.669]], "Si": [[3.669, 4.334, 4.149], [8.196, 5.344, 5.062], [9.7, 2.397, 9.627], [0.299, 0.038, 3.427], [3.962, 9.563, 9.394], [2.843, 2.107, 9.626], [6.702, 7.857, 4.628], [9.216, 5.04, 1.096], [0.822, 7.364, 9.832], [3.918, 7.042, 4.613], [0.687, 5.088, 3.543], [5.374, 1.968, 8.361], [3.042, 3.169, 6.814], [6.959, 3.871, 0.093], [8.504, 9.673, 9.664], [5.597, 6.364, 9.114]], "Y": [[1.876, 2.557, 2.461], [0.305, 3.021, 6.109], [5.988, 4.713, 6.754]]}}, "run_times": ["a learned potential's quench at 7 K/ps in LAMMPS, 4 melts to a run, 4 runs (402 atoms): 4,419 to 4,639 s each on 4 vCPUs (AMD EPYC).", "a learned potential's quench of 6 small cells in LAMMPS (81 atoms): 243 s on 4 vCPUs (AMD EPYC).", "r²SCAN relaxation, 6 runs (81 to 83 atoms): 30 to 93 s each on 16 vCPUs (Intel Xeon).", "r²SCAN single point, 6 runs (81 to 83 atoms): 9 to 15 s each on 16 vCPUs (Intel Xeon).", "HSE06 single point, 6 runs (81 to 83 atoms): 21 to 41 s each on 16 vCPUs (Intel Xeon)."]}